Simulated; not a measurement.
{"property": "ideal shear strength", "host": "CuZn", "host_structure": "B2", "load": "shear on (1 1 0) along [1 -1 1]", "series": ["Ideal strengths of B2 CuZn", "The ideal strength of B2 crystals in shear on (1 1 0) along [1 -1 1]"], "definition": "The crystal's (1 1 0) planes, whose normal is z, are sheared evenly towards [1 -1 1], which is x, with its atoms and the other five stresses relaxed. The ideal strength is the first peak of the true stress against the engineering strain, along a path that keeps the cell's periodicity and the symmetry that the load leaves. It is an upper bound for a crystal with no defects, and real ones usually fail far below it.", "method": "r²SCAN, PBEsol and RPBE each relaxed the crystal and followed its own path, in VASP 6.6.1 (a patched build), in a cell of 2 atoms with 6,750 k-points and Methfessel–Paxton smearing of 0.2 eV. All values are from plane waves to 600 eV and the PAW datasets Cu_GW and Zn_GW. Stresses were corrected for the basis's Pulay stress. An optimiser of ours relaxed whatever the load's symmetry leaves free, until what was left should change the stress by about 1% or 0.02 GPa, though a point, even the peak, can be some 6% high where the crystal is about to give way. The highest point was then nudged, within that symmetry, and relaxed again more tightly. A fall of under 2% or 0.12 GPa isn't counted as a peak. The peak is the highest calculated point, so its strain can be off by half a step, and its stress can be about 2% low. The runs had no spin. r²SCAN's path was tested near its highest stress, and further back if it was unstable there. The test took the phonons by finite displacements (Phonopy), at the 16 wavevectors of a supercell of 32 atoms with 160 k-points, and long waves in every direction from the elastic constants under that stress. It misses instabilities at other wavevectors, and any that has healed by that strain. Wavevectors are in the conventional cell's reciprocal vectors. There is no spin–orbit coupling, zero-point motion or temperature.", "known_errors": "On the cases calculated so far, the main method missed its check against published measurements, most of them taken from abstracts or at second hand: a crystal's lowest limit in shear differed from the stress at an indenter's first pop-in by 38% (1.9 GPa) at the median of 22 crystals, and was the higher in 12, and the order was right in 83% of the pairs whose measurements differ by over 30%. In a sample of cases, a finer k-mesh with less smearing moved most peaks by under 1%, but several metals' by up to 7%. Where a curve pauses, the mesh can also decide whether that pause counts as the first peak, and so change the value severalfold. Single points in a second code, our DFT code, on the same structures gave most peak stresses within 2%, and all over 1 GPa within 6%. A metal's first slope is less certain than its peak. ", "doubts": ["Some of these results are doubtful; see the notes after them."], "peak_stress_GPa": {"r2SCAN": 0.7, "PBEsol": 0.48, "RPBE": 0.41}, "strain_at_the_peak_percent": {"r2SCAN": 5.2, "PBEsol": 4.9, "RPBE": 4.4}, "how_the_path_ends": {"r2SCAN, PBEsol and RPBE": "The stress passes through a smooth peak."}, "earlier_instability": "In r²SCAN no tested phonon or long wave is clearly unstable at a strain of 5.2%, where the stress is 100% of its highest.", "peak_stress_over_modulus_under_this_load_r2SCAN": 0.06, "unstrained_crystal": {"space_group": "Pm-3m (221)", "conventional_cell_to_which_the_indices_refer": {"r2SCAN": {"a_ang": 2.919}, "PBEsol": {"a_ang": 2.909}, "RPBE": {"a_ang": 3.002}}, "structure_r2SCAN": {"cell_ang": [[1.685, 1.192, 2.064], [-1.685, -1.192, 2.064], [1.685, -2.383, 0.0]], "atoms_ang": ["Cu 0.000 0.000 0.000", "Zn 0.843 -1.192 2.064"]}}, "path_r2SCAN": {"columns": ["strain_percent", "stress_GPa", "energy_meV_per_atom", "volume_change_percent", "strain_along_z_percent", "the_Cu–Cu_bond_that_stretches_most_ang"], "rows": ["0.0 | 0.0 | 0.0 | 0.0 | 0.0 | 2.919", "1.4 | 0.17 | 0.1 | 0.0 | 0.0 | 2.943", "3.5 | 0.55 | 0.6 | 0.0 | 0.2 | 2.987", "4.4 | 0.65 | 1.0 | 0.0 | 0.4 | 3.007", "5.2 | 0.7 | 1.5 | 0.0 | 0.5 | 3.027", "5.7 | 0.68 | 1.7 | 0.0 | 0.6 | 3.038", "6.1 | 0.65 | 1.9 | 0.0 | 0.7 | 3.049", "7.0 | 0.58 | 2.3 | 0.0 | 0.8 | 3.071"]}, "tests_of_stability_r2SCAN": {"columns": ["strain_percent", "lowest_phonon", "stiffness_of_the_softest_long_wave_GPa"], "rows": ["5.2 | 0.16 THz at q = (0.5, 0, 0.5) | 4.2"]}, "path_PBEsol_strain_percent_and_stress_GPa": "0.0 0.0; 1.4 0.11; 2.4 0.26; 3.0 0.34; 3.5 0.41; 4.4 0.47; 4.9 0.48; 5.2 0.48; 5.7 0.45; 6.1 0.43; 7.0 0.35; 10.5 0.01", "path_RPBE_strain_percent_and_stress_GPa": "0.0 0.0; 1.4 0.13; 2.4 0.27; 3.0 0.34; 3.5 0.4; 4.4 0.41; 4.8 0.39; 5.2 0.37; 7.0 0.26", "at_the_highest_stress_r2SCAN": {"space_group": "P-1 (2)", "stresses_xx_yy_zz_yz_xz_xy_GPa_tension_positive": [0.01, 0.01, 0.01, 0.0, 0.7, 0.0], "bonds_in_the_cell_with_their_lengths_unstrained_and_here_ang": ["1 Cu–Cu: 2.92 to 3.03", "1 Zn–Zn: 2.92 to 3.03", "8 Cu–Zn: 2.53 to 2.53", "1 Cu–Cu: 2.92 to 2.88", "1 Zn–Zn: 2.92 to 2.88", "1 Cu–Cu: 2.92 to 2.85", "1 Zn–Zn: 2.92 to 2.85"], "structure": {"cell_ang": [[1.816, 1.25, 2.075], [-1.599, -1.12, 2.075], [1.643, -2.369, 0.0]], "atoms_ang": ["Cu 0.000 0.000 0.000", "Zn 0.930 -1.120 2.075"]}}, "notes_on_the_results": {"doubts": ["The peak in r²SCAN, PBEsol and RPBE is under 1.5 GPa. The k-mesh can move a metal's stress by a few tenths of a GPa, so it is rough, and may be a ripple that hides a later peak."]}, "run_times": ["r²SCAN relaxation of the crystal, in VASP (2 atoms): 148 s on 16 vCPUs (Intel Xeon).", "r²SCAN relaxations along the path, in VASP, 4 runs (2 atoms): 693 to 1,318 s each on 16 vCPUs (AMD EPYC).", "r²SCAN phonons and stiffness of the unstrained crystal, in VASP (32 atoms): 2,739 s on 32 vCPUs (AMD EPYC).", "r²SCAN phonons and stiffness of the strained crystal, in VASP (32 atoms): 11,194 s on 32 vCPUs (Intel Xeon).", "PBEsol relaxation of the crystal, in VASP (2 atoms): 32 s on 16 vCPUs (AMD EPYC).", "PBEsol relaxations along the path, in VASP, 2 runs (2 atoms): 1,050 to 1,313 s each on 16 vCPUs (AMD EPYC).", "RPBE relaxation of the crystal, in VASP (2 atoms): 39 s on 16 vCPUs (AMD EPYC).", "RPBE relaxations along the path, in VASP, 2 runs (2 atoms): 467 to 1,240 s each on 16 vCPUs (Intel Xeon)."]}